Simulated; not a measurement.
{"formula": "Bi14O16(SeO4)5", "space_group": "C2", "property": "infrared spectrum", "method": {"name": "r²SCAN, from the harmonic vibrations at Γ and the Born charges", "program": "dft", "known_error": "In our tests of r²SCAN on 200 measured infrared and Raman lines of 41 crystals, half of the frequencies were within 1.6% and nine in ten within 7%, soft ones worst, but no intensity was compared with a measurement."}, "notes": ["By symmetry, the optical modes are 80A + 82B, seen in both Raman and infrared spectra.", "Only a few kinds of bond are examined in naming a mode's motion, so it may also stretch others.", "The lines are at their harmonic, transverse frequencies. Stability away from Γ wasn't calculated. Intensities are areas, averaged over directions and for a mole of the formula as it's written. A relative one has the largest as 100. Brackets give the direction of the field that is absorbed. Only the main shares of the kinetic energy are given.", "r²SCAN can greatly overstate the polar distortion of a salt of Pb or Bi, and the frequencies and the static permittivity may then be well off.", "The values leave out spin–orbit coupling.", "The remaining notes are on the crystal's structure and ground state.", "With spin–orbit coupling a gap in r²SCAN is usually too narrow, so it needn't be nearer the real one than the gap without."], "caution": "Some of these results are doubtful; see the notes after them.", "values": {"infrared_active_lines": 162, "strongest_line_cm-1": 869, "its_intensity_km_per_mol": 3444, "total_intensity_km_per_mol": 47893, "highest_polar_longitudinal_frequency_cm-1": 910, "lines": [{"frequency_cm-1": 32, "symmetry": "B (⊥ b)", "relative_intensity": 0, "raman_active": true, "kinetic_energy": "Bi 62%, O 28%"}, {"frequency_cm-1": 33, "symmetry": "A (∥ b)", "relative_intensity": 0, "raman_active": true, "kinetic_energy": "Bi 61%, O 26%"}, {"frequency_cm-1": 34, "symmetry": "B (⊥ b)", "relative_intensity": 2, "raman_active": true, "kinetic_energy": "Bi 53%, O 37%"}, {"frequency_cm-1": 39, "symmetry": "A (∥ b)", "relative_intensity": 0, "raman_active": true, "kinetic_energy": "Bi 85%"}, {"frequency_cm-1": 40, "symmetry": "B (⊥ b)", "relative_intensity": 0, "raman_active": true, "kinetic_energy": "Bi 88%"}, {"frequency_cm-1": 46, "symmetry": "A (∥ b)", "relative_intensity": 0, "raman_active": true, "kinetic_energy": "Bi 50%, O 34%, Se 16%"}, {"frequency_cm-1": 49, "symmetry": "B (⊥ b)", "relative_intensity": 5, "raman_active": true, "kinetic_energy": "Bi 91%"}, {"frequency_cm-1": 52, "symmetry": "B (⊥ b)", "relative_intensity": 0, "raman_active": true, "kinetic_energy": "Bi 54%, O 30%, Se 16%"}, {"frequency_cm-1": 52, "symmetry": "A (∥ b)", "relative_intensity": 0, "raman_active": true, "kinetic_energy": "Bi 88%"}, {"frequency_cm-1": 57, "symmetry": "A (∥ b)", "relative_intensity": 0, "raman_active": true, "kinetic_energy": "Bi 74%, O 17%"}, {"frequency_cm-1": 58, "symmetry": "B (⊥ b)", "relative_intensity": 0, "raman_active": true, "kinetic_energy": "Bi 85%"}, {"frequency_cm-1": 62, "symmetry": "B (⊥ b)", "relative_intensity": 3, "raman_active": true, "kinetic_energy": "Bi 58%, O 28%"}, {"frequency_cm-1": 63, "symmetry": "A (∥ b)", "relative_intensity": 0, "raman_active": true, "kinetic_energy": "Bi 72%, O 21%"}, {"frequency_cm-1": 65, "symmetry": "A (∥ b)", "relative_intensity": 2, "raman_active": true, "kinetic_energy": "Bi 86%"}, {"frequency_cm-1": 68, "symmetry": "B (⊥ b)", "relative_intensity": 3, "raman_active": true, "kinetic_energy": "Bi 74%, O 17%"}, {"frequency_cm-1": 68, "symmetry": "B (⊥ b)", "relative_intensity": 0, "raman_active": true, "kinetic_energy": "Bi 78%, O 16%"}, {"frequency_cm-1": 69, "symmetry": "A (∥ b)", "relative_intensity": 14, "raman_active": true, "kinetic_energy": "Bi 63%, O 21%, Se 16%"}, {"frequency_cm-1": 71, "symmetry": "A (∥ b)", "relative_intensity": 0, "raman_active": true, "kinetic_energy": "Bi 84%"}, {"frequency_cm-1": 73, "symmetry": "A (∥ b)", "relative_intensity": 6, "raman_active": true, "kinetic_energy": "Bi 53%, O 31%, Se 16%"}, {"frequency_cm-1": 74, "symmetry": "B (⊥ b)", "relative_intensity": 10, "raman_active": true, "kinetic_energy": "Bi 64%, O 27%"}, {"frequency_cm-1": 75, "symmetry": "B (⊥ b)", "relative_intensity": 6, "raman_active": true, "kinetic_energy": "Bi 68%, O 20%"}, {"frequency_cm-1": 76, "symmetry": "A (∥ b)", "relative_intensity": 0, "raman_active": true, "kinetic_energy": "Bi 67%, O 23%"}, {"frequency_cm-1": 78, "symmetry": "B (⊥ b)", "relative_intensity": 0, "raman_active": true, "kinetic_energy": "Bi 83%"}, {"frequency_cm-1": 80, "symmetry": "B (⊥ b)", "relative_intensity": 8, "raman_active": true, "kinetic_energy": "Bi 60%, O 24%, Se 17%"}, {"frequency_cm-1": 81, "symmetry": "A (∥ b)", "relative_intensity": 4, "raman_active": true, "kinetic_energy": "Bi 55%, O 28%, Se 16%"}, {"frequency_cm-1": 82, "symmetry": "B (⊥ b)", "relative_intensity": 13, "raman_active": true, "kinetic_energy": "Bi 65%, O 23%"}, {"frequency_cm-1": 85, "symmetry": "B (⊥ b)", "relative_intensity": 6, "raman_active": true, "kinetic_energy": "Bi 49%, O 31%, Se 19%"}, {"frequency_cm-1": 86, "symmetry": "A (∥ b)", "relative_intensity": 3, "raman_active": true, "kinetic_energy": "Bi 70%, O 22%"}, {"frequency_cm-1": 88, "symmetry": "A (∥ b)", "relative_intensity": 1, "raman_active": true, "kinetic_energy": "Bi 69%, O 21%"}, {"frequency_cm-1": 89, "symmetry": "A (∥ b)", "relative_intensity": 8, "raman_active": true, "kinetic_energy": "Bi 46%, O 35%, Se 18%"}, {"frequency_cm-1": 91, "symmetry": "B (⊥ b)", "relative_intensity": 6, "raman_active": true, "kinetic_energy": "Bi 72%, O 20%"}, {"frequency_cm-1": 94, "symmetry": "B (⊥ b)", "relative_intensity": 10, "raman_active": true, "kinetic_energy": "O 49%, Bi 34%, Se 17%"}, {"frequency_cm-1": 95, "symmetry": "B (⊥ b)", "relative_intensity": 1, "raman_active": true, "kinetic_energy": "Bi 77%, O 16%"}, {"frequency_cm-1": 95, "symmetry": "A (∥ b)", "relative_intensity": 9, "raman_active": true, "kinetic_energy": "Bi 41%, O 36%, Se 23%"}, {"frequency_cm-1": 97, "symmetry": "A (∥ b)", "relative_intensity": 2, "raman_active": true, "kinetic_energy": "Bi 89%"}, {"frequency_cm-1": 99, "symmetry": "B (⊥ b)", "relative_intensity": 24, "raman_active": true, "kinetic_energy": "O 42%, Bi 32%, Se 26%"}, {"frequency_cm-1": 99, "symmetry": "A (∥ b)", "relative_intensity": 3, "raman_active": true, "kinetic_energy": "O 45%, Bi 39%, Se 16%"}, {"frequency_cm-1": 104, "symmetry": "A (∥ b)", "relative_intensity": 1, "raman_active": true, "kinetic_energy": "O 48%, Se 34%, Bi 18%", "motion": "shifts SeO₄ groups"}, {"frequency_cm-1": 107, "symmetry": "B (⊥ b)", "relative_intensity": 0, "raman_active": true, "kinetic_energy": "Bi 62%, O 32%"}, {"frequency_cm-1": 109, "symmetry": "A (∥ b)", "relative_intensity": 3, "raman_active": true, "kinetic_energy": "Bi 51%, O 33%, Se 16%"}, {"frequency_cm-1": 112, "symmetry": "A (∥ b)", "relative_intensity": 2, "raman_active": true, "kinetic_energy": "Bi 66%, O 26%"}, {"frequency_cm-1": 114, "symmetry": "B (⊥ b)", "relative_intensity": 2, "raman_active": true, "kinetic_energy": "O 46%, Se 37%, Bi 17%", "motion": "shifts SeO₄ groups"}, {"frequency_cm-1": 117, "symmetry": "B (⊥ b)", "relative_intensity": 16, "raman_active": true, "kinetic_energy": "O 43%, Bi 31%, Se 26%"}, {"frequency_cm-1": 120, "symmetry": "A (∥ b)", "relative_intensity": 0, "raman_active": true, "kinetic_energy": "Bi 52%, O 36%"}, {"frequency_cm-1": 125, "symmetry": "B (⊥ b)", "relative_intensity": 9, "raman_active": true, "kinetic_energy": "O 47%, Bi 43%"}, {"frequency_cm-1": 126, "symmetry": "A (∥ b)", "relative_intensity": 4, "raman_active": true, "kinetic_energy": "Bi 54%, O 40%"}, {"frequency_cm-1": 127, "symmetry": "B (⊥ b)", "relative_intensity": 0, "raman_active": true, "kinetic_energy": "Bi 68%, O 23%"}, {"frequency_cm-1": 129, "symmetry": "B (⊥ b)", "relative_intensity": 2, "raman_active": true, "kinetic_energy": "O 40%, Bi 37%, Se 23%"}, {"frequency_cm-1": 132, "symmetry": "A (∥ b)", "relative_intensity": 2, "raman_active": true, "kinetic_energy": "Bi 49%, O 37%"}, {"frequency_cm-1": 138, "symmetry": "B (⊥ b)", "relative_intensity": 0, "raman_active": true, "kinetic_energy": "Bi 74%, O 24%"}, {"frequency_cm-1": 139, "symmetry": "A (∥ b)", "relative_intensity": 2, "raman_active": true, "kinetic_energy": "O 67%, Se 19%"}, {"frequency_cm-1": 141, "symmetry": "A (∥ b)", "relative_intensity": 0, "raman_active": true, "kinetic_energy": "O 46%, Bi 39%, Se 15%"}, {"frequency_cm-1": 142, "symmetry": "B (⊥ b)", "relative_intensity": 2, "raman_active": true, "kinetic_energy": "O 57%, Bi 38%"}, {"frequency_cm-1": 144, "symmetry": "A (∥ b)", "relative_intensity": 0, "raman_active": true, "kinetic_energy": "Bi 81%, O 18%"}, {"frequency_cm-1": 147, "symmetry": "B (⊥ b)", "relative_intensity": 1, "raman_active": true, "kinetic_energy": "Bi 43%, O 41%, Se 16%"}, {"frequency_cm-1": 148, "symmetry": "A (∥ b)", "relative_intensity": 0, "raman_active": true, "kinetic_energy": "Bi 72%, O 27%"}, {"frequency_cm-1": 149, "symmetry": "A (∥ b)", "relative_intensity": 0, "raman_active": true, "kinetic_energy": "Bi 92%"}, {"frequency_cm-1": 150, "symmetry": "B (⊥ b)", "relative_intensity": 10, "raman_active": true, "kinetic_energy": "O 70%, Bi 19%"}, {"frequency_cm-1": 154, "symmetry": "B (⊥ b)", "relative_intensity": 1, "raman_active": true, "kinetic_energy": "Bi 71%, O 26%"}, {"frequency_cm-1": 157, "symmetry": "A (∥ b)", "relative_intensity": 0, "raman_active": true, "kinetic_energy": "Bi 67%, O 27%"}, {"frequency_cm-1": 161, "symmetry": "A (∥ b)", "relative_intensity": 0, "raman_active": true, "kinetic_energy": "O 58%, Bi 30%"}, {"frequency_cm-1": 161, "symmetry": "B (⊥ b)", "relative_intensity": 2, "raman_active": true, "kinetic_energy": "O 50%, Bi 45%"}, {"frequency_cm-1": 170, "symmetry": "A (∥ b)", "relative_intensity": 1, "raman_active": true, "kinetic_energy": "O 78%", "motion": "turns SeO₄ groups"}, {"frequency_cm-1": 170, "symmetry": "B (⊥ b)", "relative_intensity": 1, "raman_active": true, "kinetic_energy": "O 87%", "motion": "turns SeO₄ groups"}, {"frequency_cm-1": 179, "symmetry": "B (⊥ b)", "relative_intensity": 0, "raman_active": true, "kinetic_energy": "O 75%"}, {"frequency_cm-1": 181, "symmetry": "B (⊥ b)", "relative_intensity": 4, "raman_active": true, "kinetic_energy": "O 71%, Se 19%"}, {"frequency_cm-1": 184, "symmetry": "A (∥ b)", "relative_intensity": 2, "raman_active": true, "kinetic_energy": "O 81%"}, {"frequency_cm-1": 187, "symmetry": "B (⊥ b)", "relative_intensity": 9, "raman_active": true, "kinetic_energy": "O 85%"}, {"frequency_cm-1": 193, "symmetry": "A (∥ b)", "relative_intensity": 0, "raman_active": true, "kinetic_energy": "O 76%, Bi 21%", "motion": "stretches Bi–O"}, {"frequency_cm-1": 199, "symmetry": "B (⊥ b)", "relative_intensity": 8, "raman_active": true, "kinetic_energy": "O 90%", "motion": "turns SeO₄ groups"}, {"frequency_cm-1": 202, "symmetry": "A (∥ b)", "relative_intensity": 0, "raman_active": true, "kinetic_energy": "O 90%"}, {"frequency_cm-1": 206, "symmetry": "B (⊥ b)", "relative_intensity": 79, "raman_active": true, "kinetic_energy": "O 88%", "motion": "stretches Bi–O"}, {"frequency_cm-1": 210, "symmetry": "B (⊥ b)", "relative_intensity": 15, "raman_active": true, "kinetic_energy": "O 79%, Bi 17%"}, {"frequency_cm-1": 210, "symmetry": "A (∥ b)", "relative_intensity": 8, "raman_active": true, "kinetic_energy": "O 79%, Bi 18%"}, {"frequency_cm-1": 218, "symmetry": "A (∥ b)", "relative_intensity": 2, "raman_active": true, "kinetic_energy": "O 89%"}, {"frequency_cm-1": 227, "symmetry": "A (∥ b)", "relative_intensity": 6, "raman_active": true, "kinetic_energy": "O 87%", "motion": "stretches Bi–O"}, {"frequency_cm-1": 235, "symmetry": "B (⊥ b)", "relative_intensity": 0, "raman_active": true, "kinetic_energy": "O 84%, Bi 16%"}, {"frequency_cm-1": 239, "symmetry": "B (⊥ b)", "relative_intensity": 1, "raman_active": true, "kinetic_energy": "O 94%", "motion": "stretches Bi–O"}, {"frequency_cm-1": 243, "symmetry": "A (∥ b)", "relative_intensity": 89, "raman_active": true, "kinetic_energy": "O 88%", "motion": "stretches Bi–O"}, {"frequency_cm-1": 252, "symmetry": "B (⊥ b)", "relative_intensity": 0, "raman_active": true, "kinetic_energy": "O 87%", "motion": "stretches Bi–O"}, {"frequency_cm-1": 260, "symmetry": "B (⊥ b)", "relative_intensity": 8, "raman_active": true, "kinetic_energy": "O 91%", "motion": "stretches Bi–O"}, {"frequency_cm-1": 266, "symmetry": "A (∥ b)", "relative_intensity": 1, "raman_active": true, "kinetic_energy": "O 95%", "motion": "stretches Bi–O"}, {"frequency_cm-1": 278, "symmetry": "A (∥ b)", "relative_intensity": 33, "raman_active": true, "kinetic_energy": "O 93%", "motion": "stretches Bi–O"}, {"frequency_cm-1": 279, "symmetry": "B (⊥ b)", "relative_intensity": 44, "raman_active": true, "kinetic_energy": "O 94%", "motion": "stretches Bi–O"}, {"frequency_cm-1": 284, "symmetry": "A (∥ b)", "relative_intensity": 20, "raman_active": true, "kinetic_energy": "O 90%"}, {"frequency_cm-1": 300, "symmetry": "A (∥ b)", "relative_intensity": 0, "raman_active": true, "kinetic_energy": "O 99%", "motion": "bends SeO₄ groups"}, {"frequency_cm-1": 306, "symmetry": "B (⊥ b)", "relative_intensity": 29, "raman_active": true, "kinetic_energy": "O 95%", "motion": "stretches Bi–O"}, {"frequency_cm-1": 313, "symmetry": "B (⊥ b)", "relative_intensity": 7, "raman_active": true, "kinetic_energy": "O 98%", "motion": "bends SeO₄ groups"}, {"frequency_cm-1": 314, "symmetry": "A (∥ b)", "relative_intensity": 0, "raman_active": true, "kinetic_energy": "O 98%", "motion": "bends SeO₄ groups"}, {"frequency_cm-1": 315, "symmetry": "A (∥ b)", "relative_intensity": 0, "raman_active": true, "kinetic_energy": "O 97%", "motion": "stretches Bi–O"}, {"frequency_cm-1": 317, "symmetry": "B (⊥ b)", "relative_intensity": 12, "raman_active": true, "kinetic_energy": "O 98%"}, {"frequency_cm-1": 325, "symmetry": "B (⊥ b)", "relative_intensity": 19, "raman_active": true, "kinetic_energy": "O 96%"}, {"frequency_cm-1": 328, "symmetry": "A (∥ b)", "relative_intensity": 0, "raman_active": true, "kinetic_energy": "O 99%", "motion": "bends SeO₄ groups"}, {"frequency_cm-1": 329, "symmetry": "A (∥ b)", "relative_intensity": 0, "raman_active": true, "kinetic_energy": "O 94%", "motion": "bends SeO₄ groups"}, {"frequency_cm-1": 339, "symmetry": "A (∥ b)", "relative_intensity": 0, "raman_active": true, "kinetic_energy": "O 94%", "motion": "bends SeO₄ groups"}, {"frequency_cm-1": 340, "symmetry": "B (⊥ b)", "relative_intensity": 6, "raman_active": true, "kinetic_energy": "O 93%", "motion": "bends SeO₄ groups"}, {"frequency_cm-1": 342, "symmetry": "B (⊥ b)", "relative_intensity": 0, "raman_active": true, "kinetic_energy": "O 97%", "motion": "stretches Bi–O"}, {"frequency_cm-1": 349, "symmetry": "A (∥ b)", "relative_intensity": 0, "raman_active": true, "kinetic_energy": "O 94%", "motion": "stretches Bi–O"}, {"frequency_cm-1": 355, "symmetry": "B (⊥ b)", "relative_intensity": 1, "raman_active": true, "kinetic_energy": "O 95%", "motion": "bends SeO₄ groups"}, {"frequency_cm-1": 362, "symmetry": "B (⊥ b)", "relative_intensity": 12, "raman_active": true, "kinetic_energy": "O 93%", "motion": "stretches Bi–O"}, {"frequency_cm-1": 372, "symmetry": "B (⊥ b)", "relative_intensity": 23, "raman_active": true, "kinetic_energy": "O 90%", "motion": "stretches Bi–O"}, {"frequency_cm-1": 376, "symmetry": "A (∥ b)", "relative_intensity": 0, "raman_active": true, "kinetic_energy": "O 88%", "motion": "bends SeO₄ groups"}, {"frequency_cm-1": 377, "symmetry": "B (⊥ b)", "relative_intensity": 24, "raman_active": true, "kinetic_energy": "O 84%", "motion": "bends SeO₄ groups"}, {"frequency_cm-1": 379, "symmetry": "A (∥ b)", "relative_intensity": 0, "raman_active": true, "kinetic_energy": "O 96%", "motion": "stretches Bi–O"}, {"frequency_cm-1": 384, "symmetry": "A (∥ b)", "relative_intensity": 85, "raman_active": true, "kinetic_energy": "O 83%, Se 16%", "motion": "bends SeO₄ groups"}, {"frequency_cm-1": 388, "symmetry": "B (⊥ b)", "relative_intensity": 53, "raman_active": true, "kinetic_energy": "O 87%", "motion": "stretches Bi–O"}, {"frequency_cm-1": 388, "symmetry": "A (∥ b)", "relative_intensity": 18, "raman_active": true, "kinetic_energy": "O 81%, Se 18%", "motion": "bends SeO₄ groups"}, {"frequency_cm-1": 392, "symmetry": "B (⊥ b)", "relative_intensity": 5, "raman_active": true, "kinetic_energy": "O 87%", "motion": "stretches Bi–O"}, {"frequency_cm-1": 394, "symmetry": "B (⊥ b)", "relative_intensity": 2, "raman_active": true, "kinetic_energy": "O 85%", "motion": "bends SeO₄ groups"}, {"frequency_cm-1": 394, "symmetry": "A (∥ b)", "relative_intensity": 3, "raman_active": true, "kinetic_energy": "O 92%", "motion": "stretches Bi–O"}, {"frequency_cm-1": 395, "symmetry": "A (∥ b)", "relative_intensity": 7, "raman_active": true, "kinetic_energy": "O 91%", "motion": "stretches Bi–O"}, {"frequency_cm-1": 398, "symmetry": "A (∥ b)", "relative_intensity": 0, "raman_active": true, "kinetic_energy": "O 89%", "motion": "bends SeO₄ groups"}, {"frequency_cm-1": 399, "symmetry": "B (⊥ b)", "relative_intensity": 8, "raman_active": true, "kinetic_energy": "O 83%, Se 16%", "motion": "bends SeO₄ groups"}, {"frequency_cm-1": 402, "symmetry": "A (∥ b)", "relative_intensity": 2, "raman_active": true, "kinetic_energy": "O 87%", "motion": "bends SeO₄ groups"}, {"frequency_cm-1": 403, "symmetry": "B (⊥ b)", "relative_intensity": 18, "raman_active": true, "kinetic_energy": "O 85%, Se 15%", "motion": "bends SeO₄ groups"}, {"frequency_cm-1": 407, "symmetry": "B (⊥ b)", "relative_intensity": 3, "raman_active": true, "kinetic_energy": "O 85%", "motion": "bends SeO₄ groups"}, {"frequency_cm-1": 408, "symmetry": "A (∥ b)", "relative_intensity": 0, "raman_active": true, "kinetic_energy": "O 86%", "motion": "bends SeO₄ groups"}, {"frequency_cm-1": 409, "symmetry": "A (∥ b)", "relative_intensity": 0, "raman_active": true, "kinetic_energy": "O 92%", "motion": "bends SeO₄ groups"}, {"frequency_cm-1": 411, "symmetry": "B (⊥ b)", "relative_intensity": 1, "raman_active": true, "kinetic_energy": "O 85%", "motion": "bends SeO₄ groups"}, {"frequency_cm-1": 414, "symmetry": "A (∥ b)", "relative_intensity": 0, "raman_active": true, "kinetic_energy": "O 90%", "motion": "stretches Bi–O"}, {"frequency_cm-1": 417, "symmetry": "B (⊥ b)", "relative_intensity": 14, "raman_active": true, "kinetic_energy": "O 84%, Se 16%", "motion": "bends SeO₄ groups"}, {"frequency_cm-1": 419, "symmetry": "A (∥ b)", "relative_intensity": 0, "raman_active": true, "kinetic_energy": "O 88%", "motion": "bends SeO₄ groups"}, {"frequency_cm-1": 420, "symmetry": "B (⊥ b)", "relative_intensity": 0, "raman_active": true, "kinetic_energy": "O 92%", "motion": "stretches Bi–O"}, {"frequency_cm-1": 423, "symmetry": "A (∥ b)", "relative_intensity": 0, "raman_active": true, "kinetic_energy": "O 90%", "motion": "bends SeO₄ groups"}, {"frequency_cm-1": 426, "symmetry": "B (⊥ b)", "relative_intensity": 5, "raman_active": true, "kinetic_energy": "O 86%", "motion": "bends SeO₄ groups"}, {"frequency_cm-1": 430, "symmetry": "B (⊥ b)", "relative_intensity": 4, "raman_active": true, "kinetic_energy": "O 96%", "motion": "stretches Bi–O"}, {"frequency_cm-1": 434, "symmetry": "A (∥ b)", "relative_intensity": 3, "raman_active": true, "kinetic_energy": "O 96%", "motion": "stretches Bi–O"}, {"frequency_cm-1": 455, "symmetry": "B (⊥ b)", "relative_intensity": 0, "raman_active": true, "kinetic_energy": "O 98%", "motion": "stretches Bi–O"}, {"frequency_cm-1": 466, "symmetry": "A (∥ b)", "relative_intensity": 0, "raman_active": true, "kinetic_energy": "O 95%", "motion": "stretches Bi–O"}, {"frequency_cm-1": 469, "symmetry": "B (⊥ b)", "relative_intensity": 25, "raman_active": true, "kinetic_energy": "O 97%", "motion": "stretches Bi–O"}, {"frequency_cm-1": 476, "symmetry": "A (∥ b)", "relative_intensity": 0, "raman_active": true, "kinetic_energy": "O 98%", "motion": "stretches Bi–O"}, {"frequency_cm-1": 485, "symmetry": "A (∥ b)", "relative_intensity": 0, "raman_active": true, "kinetic_energy": "O 98%", "motion": "stretches Bi–O"}, {"frequency_cm-1": 492, "symmetry": "B (⊥ b)", "relative_intensity": 2, "raman_active": true, "kinetic_energy": "O 97%", "motion": "stretches Bi–O"}, {"frequency_cm-1": 505, "symmetry": "B (⊥ b)", "relative_intensity": 43, "raman_active": true, "kinetic_energy": "O 97%", "motion": "stretches Bi–O"}, {"frequency_cm-1": 511, "symmetry": "B (⊥ b)", "relative_intensity": 5, "raman_active": true, "kinetic_energy": "O 99%", "motion": "stretches Bi–O"}, {"frequency_cm-1": 513, "symmetry": "A (∥ b)", "relative_intensity": 0, "raman_active": true, "kinetic_energy": "O 98%", "motion": "stretches Bi–O"}, {"frequency_cm-1": 528, "symmetry": "A (∥ b)", "relative_intensity": 0, "raman_active": true, "kinetic_energy": "O 97%", "motion": "stretches Bi–O"}, {"frequency_cm-1": 532, "symmetry": "B (⊥ b)", "relative_intensity": 10, "raman_active": true, "kinetic_energy": "O 97%", "motion": "stretches Bi–O"}, {"frequency_cm-1": 543, "symmetry": "A (∥ b)", "relative_intensity": 1, "raman_active": true, "kinetic_energy": "O 98%", "motion": "stretches Bi–O"}, {"frequency_cm-1": 576, "symmetry": "B (⊥ b)", "relative_intensity": 21, "raman_active": true, "kinetic_energy": "O 97%", "motion": "stretches Bi–O"}, {"frequency_cm-1": 620, "symmetry": "B (⊥ b)", "relative_intensity": 5, "raman_active": true, "kinetic_energy": "O 98%", "motion": "stretches Bi–O"}, {"frequency_cm-1": 628, "symmetry": "A (∥ b)", "relative_intensity": 2, "raman_active": true, "kinetic_energy": "O 97%", "motion": "stretches Bi–O"}, {"frequency_cm-1": 785, "symmetry": "B (⊥ b)", "relative_intensity": 4, "raman_active": true, "kinetic_energy": "O 81%, Se 19%", "motion": "stretches Se–O antisymmetrically"}, {"frequency_cm-1": 789, "symmetry": "A (∥ b)", "relative_intensity": 54, "raman_active": true, "kinetic_energy": "O 81%, Se 19%", "motion": "stretches Se–O antisymmetrically"}, {"frequency_cm-1": 789, "symmetry": "B (⊥ b)", "relative_intensity": 35, "raman_active": true, "kinetic_energy": "O 85%", "motion": "stretches Se–O"}, {"frequency_cm-1": 792, "symmetry": "A (∥ b)", "relative_intensity": 6, "raman_active": true, "kinetic_energy": "O 83%, Se 17%", "motion": "stretches Se–O antisymmetrically"}, {"frequency_cm-1": 806, "symmetry": "B (⊥ b)", "relative_intensity": 55, "raman_active": true, "kinetic_energy": "O 82%, Se 18%", "motion": "stretches Se–O antisymmetrically"}, {"frequency_cm-1": 807, "symmetry": "A (∥ b)", "relative_intensity": 26, "raman_active": true, "kinetic_energy": "O 83%, Se 17%", "motion": "stretches Se–O antisymmetrically"}, {"frequency_cm-1": 812, "symmetry": "B (⊥ b)", "relative_intensity": 10, "raman_active": true, "kinetic_energy": "O 82%, Se 18%", "motion": "stretches Se–O antisymmetrically"}, {"frequency_cm-1": 813, "symmetry": "A (∥ b)", "relative_intensity": 2, "raman_active": true, "kinetic_energy": "O 85%", "motion": "stretches Se–O"}, {"frequency_cm-1": 818, "symmetry": "A (∥ b)", "relative_intensity": 4, "raman_active": true, "kinetic_energy": "O 94%", "motion": "stretches Se–O"}, {"frequency_cm-1": 819, "symmetry": "B (⊥ b)", "relative_intensity": 5, "raman_active": true, "kinetic_energy": "O 90%", "motion": "stretches Se–O"}, {"frequency_cm-1": 830, "symmetry": "B (⊥ b)", "relative_intensity": 5, "raman_active": true, "kinetic_energy": "O 87%", "motion": "stretches Se–O"}, {"frequency_cm-1": 831, "symmetry": "A (∥ b)", "relative_intensity": 0, "raman_active": true, "kinetic_energy": "O 85%, Se 15%", "motion": "stretches Se–O"}, {"frequency_cm-1": 835, "symmetry": "A (∥ b)", "relative_intensity": 3, "raman_active": true, "kinetic_energy": "O 97%", "motion": "stretches Se–O"}, {"frequency_cm-1": 843, "symmetry": "B (⊥ b)", "relative_intensity": 0, "raman_active": true, "kinetic_energy": "O 84%, Se 16%", "motion": "stretches Se–O"}, {"frequency_cm-1": 845, "symmetry": "A (∥ b)", "relative_intensity": 0, "raman_active": true, "kinetic_energy": "O 81%, Se 19%", "motion": "stretches Se–O antisymmetrically"}, {"frequency_cm-1": 848, "symmetry": "B (⊥ b)", "relative_intensity": 28, "raman_active": true, "kinetic_energy": "O 79%, Se 21%", "motion": "stretches Se–O antisymmetrically"}, {"frequency_cm-1": 856, "symmetry": "B (⊥ b)", "relative_intensity": 9, "raman_active": true, "kinetic_energy": "O 82%, Se 18%", "motion": "stretches Se–O antisymmetrically"}, {"frequency_cm-1": 856, "symmetry": "A (∥ b)", "relative_intensity": 0, "raman_active": true, "kinetic_energy": "O 84%, Se 16%", "motion": "stretches Se–O"}, {"frequency_cm-1": 866, "symmetry": "A (∥ b)", "relative_intensity": 9, "raman_active": true, "kinetic_energy": "O 79%, Se 21%", "motion": "stretches Se–O antisymmetrically"}, {"frequency_cm-1": 869, "symmetry": "B (⊥ b)", "relative_intensity": 100, "raman_active": true, "kinetic_energy": "O 79%, Se 21%", "motion": "stretches Se–O antisymmetrically"}]}, "structure": {"cell": {"a": 35.095, "b": 5.72, "c": 8.316, "beta": 101.44}, "sites": [["Bi", "4c", 0.0262, 0.0028, 0.3217], ["Bi", "4c", 0.0513, 0.499, 0.6129], ["Bi", "4c", 0.1021, 0.4945, 0.2621], ["Bi", "4c", 0.1314, 0.9895, 0.5538], ["Bi", "4c", 0.1788, 0.0031, 0.2172], ["Bi", "4c", 0.2107, 0.5707, 0.5323], ["Bi", "4c", 0.2441, 0, 0.8178], ["Se", "2a", 0, 0.4949, 0], ["Se", "4c", 0.0796, 0.0038, 0.938], ["Se", "4c", 0.1682, 0.5238, 0.893], ["O", "2b", 0, 0.2317, 0.5], ["O", "2b", 0, 0.7249, 0.5], ["O", "4c", 0.0132, 0.3366, 0.8538], ["O", "4c", 0.0356, 0.6575, 0.1016], ["O", "4c", 0.0443, 0.8658, 0.8116], ["O", "4c", 0.0669, 0.1319, 0.0991], ["O", "4c", 0.0732, 0.2731, 0.4307], ["O", "4c", 0.0778, 0.7592, 0.4444], ["O", "4c", 0.0967, 0.1939, 0.823], ["O", "4c", 0.1139, 0.8183, 0.0203], ["O", "4c", 0.1344, 0.5819, 0.7304], ["O", "4c", 0.1479, 0.2227, 0.3695], ["O", "4c", 0.1519, 0.7395, 0.3828], ["O", "4c", 0.1575, 0.4089, 0.0602], ["O", "4c", 0.1938, 0.7643, 0.9525], ["O", "4c", 0.1997, 0.9244, 0.6181], ["O", "4c", 0.1992, 0.3426, 0.8296], ["O", "4c", 0.2295, 0.7376, 0.3308], ["O", "4c", 0.232, 0.2197, 0.3066]], "relaxed_in": "r²SCAN", "starting_structure": "a guess, made by putting other elements into another crystal's structure, and relaxing or resizing it with learned potentials"}, "ground_state": {"method": "r²SCAN", "program": "dft", "energy_above_hull_meV_per_atom": 0, "magnetic_order": "none"}, "notes_on_the_results": {"notes": ["The second strongest line, at 243 cm⁻¹, is 89% as strong as the strongest, so a small error could make them change places.", "The Born charges, as means over directions and each element's atoms, are 4.44 for Bi, 4.16 for Se and −2.30 for O. A line's dipole needn't follow from the mean Born charges, since their principal values run from 3.18 to 5.52 for Bi, from 3.62 to 5.19 for Se and from −3.98 to −1.09 for O.", "The remaining notes are on the crystal's structure and ground state.", "The ground state's band edges weren't searched for again with spin–orbit coupling, so its gap with that may be too wide.", "Without spin–orbit coupling, a wide gap in r²SCAN of an oxide of Bi is typically within about 10% of the measured edge of absorption."]}, "run_times": {"this_property": ["r²SCAN DFPT Γ-point phonons, permittivity and Born charges with their ground state (55 atoms, 15 k-points, further k-points of its own for the field's response): 10 min on 16 vCPUs (AMD EPYC).", "r²SCAN DFPT Γ-point phonons with their ground state (55 atoms, 60 k-points): 51 min on 16 vCPUs (AMD EPYC).", "Together these used 16 vCPU-hours."]}}